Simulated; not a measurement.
{"material": "I4₁/amd Sn(100) on P-4m2 InGaAs₂(100) [zincblende (110)]", "family": "metals on semiconductors and insulators", "design": {"substrate": "InGaAs2", "film": "Sn", "fit": 1}, "method": "One abrupt interface between two stoichiometric slabs in vacuum, at 0 K, with the film strained to the substrate. Indices are on the axes of each space group's standard setting. Each crystal was relaxed beforehand in r²SCAN+rVV10 in VASP. The learned potential PET-MAD ranked its faces and endings, and with D3 chose the arrangement, and but for magnetic metals and some other magnets set the film's thinning and inner displacements and each slab's far face, which DFT holds as they are. r²SCAN+rVV10 in our DFT code (PAW, 480 eV, dipole correction) relaxed up to 6 Å on each side of the interface, and the same atoms of each slab alone, for up to three pairs of endings. The values are those of the pair with the highest work of separation less the cost of its two cuts, which is the potential's less what the bare slabs gain in DFT. Band edges are those of the unstrained bulk crystals in HSE06, plus any spin–orbit shift from r²SCAN in VASP, lined up by the atoms' potentials in each slab's middle, and followed to the interface along any field there.", "check_against_measurements": {"summary": "The barriers were compared with published measurements on 249 pairs, whatever face was measured and with a pair's two barriers related by its measured gap, and were 0.45 eV off for electrons and 0.53 for holes (root mean square), with the largest misses on wide gaps. Their differences between two substrates under one metal beat predicting none, though for electrons only narrowly without the gaps of over 5 eV, but those between two metals on one substrate didn't: they were 0.44 eV off against 0.38, though 70% of those measured at 0.2 eV or more had the right sign. The works were compared with those of 62 pairs, mostly from liquid drops on ceramics or glass and then raised by 28% (the median by which the solid metals' calculated surface energies exceed their liquids' measured surface tensions), and were 0.76 J/m² too high on average, most of all on nitrides, SiC and diamond, and their differences were worse than predicting none (1.04 against 0.54 J/m²). The dipole is unchecked. Where two metals' barriers were calculated to differ by 0.65 eV or more, the measured difference was typically a third of that, so a ranking of metals is the calculation's, and may not hold in real contacts. The 25 electron barriers that were calculated at 0.6 eV or less, with 1.5 eV or more for holes, were 0.5 eV too low on average. About a fifth of the library was added after this comparison: most of its magnets, ordered alloys and semimetals, every crystal of over 24 atoms, and those with Pr, Nd or a noble gas. Eleven electron barriers with those metals, seven of them Cr's, were then 0.77 eV off, or 0.43 without Cr on BN, which was 2.2 eV too low. Three more were stopped unfinished.", "properties": {"electron barrier": {"bar": "missed, with an error in a change of substrate of 0.63 eV, against a bar of 0.40 and 1.31 for predicting no change", "least_change_taken_as_resolved": "0.65 eV"}, "hole barrier": {"bar": "missed, with an error in a change of substrate of 0.80 eV, against a bar of 0.40 and 1.71 for predicting no change", "least_change_taken_as_resolved": "0.8 eV"}}, "failed": {"a barrier's change between two metals on one substrate": "an error of 0.44 eV, against a bar of 0.40 and 0.38 for predicting no change", "work of separation": "an error in a change of 1.04 J/m², against a bar of 0.45 and 0.54 for predicting no change"}}, "known_limit": "Against measurements of liquid metals on crystals with a gap, this method's works of separation did worse than predicting no change. They are those of ideal, clean faces, and can be many times the measured ones, above all on diamond, SiC and nitrides.", "warnings": ["Under this face, InGaAs₂'s ordered cell has planes with unlike shares of In and Ga, where a random alloy's are alike. So its bare levels and the values belong to this ordering and ending, and needn't be the alloy's.", "InGaAs₂ is a small ordered cell, which stands for a crystal whose mixed atoms are usually disordered. Its gap and band edges may differ from a random one's by a few tenths of an eV.", "Nothing tests how far the two crystals would react in time, or whether this interface could be grown. Other faces, endings or oxygen contents can give very different values."], "caution": "Some of these results are doubtful; see the notes after them.", "substrate": {"formula": "InGaAs2", "space_group": "P-4m2", "lattice_lengths_A": [4.129, 4.129, 5.929], "face": "(100)", "cells_in_the_ending": 1, "outer_planes_before_relaxing": "InAs, GaAs at 2.1 Å", "on_the_relaxed_bare_face": "each element's outermost atom lies at a depth of 0.0 Å for As, 0.6 Å for In and 2.2 Å for Ga", "hse06_gap_eV": 0.56, "r2scan_rvv10_gap_without_spin_orbit_coupling_eV": 0.33, "spin_orbit_coupling_included": true, "bare_ionisation_energy_eV": 4.94, "bare_electron_affinity_eV": 4.38}, "film": {"formula": "Sn", "space_group": "I4_1/amd", "lattice_lengths_A": [5.836, 5.836, 3.185], "face": "(100)", "cells_in_the_ending": 1, "outer_planes_before_relaxing": "Sn₂, Sn₂ at 2.9 Å", "note": "The lattice lengths are the unstrained crystal's, and the bare levels the strained film's.", "bare_work_function_eV": 4.02}, "fit": "4 cells of Sn(100) on 3 of InGaAs₂(100), with [010] along [001], in 73.4 Å² and 104 atoms; the film is strained by +1.6% and −2.8% in the plane and +0.2% along its normal", "values": {"electron_barrier_eV": 0.11, "hole_barrier_eV": 0.45, "work_of_separation_J_per_m2": 0.71, "shortest_distance_across_A": 2.72, "interface_dipole_eV": -0.47}, "standard_errors": {"electron_barrier_eV": 0.2, "hole_barrier_eV": 0.2, "interface_dipole_eV": 0.2}, "definitions": {"electron_barrier_eV": "The substrate's conduction edge less the Fermi level.", "hole_barrier_eV": "The Fermi level less the substrate's valence edge.", "work_of_separation_J_per_m2": "The energy to part the interface into two relaxed slabs, with the film still strained.", "shortest_distance_across_A": "The shortest distance between an atom of the substrate and one of the film.", "interface_dipole_eV": "How far joining raises the film's levels against the substrate's, from where a common vacuum level puts them.", "standard_errors": "Rough allowances for tied endings, a field in a slab, charge in r²SCAN's bands or a semimetal's gap on the k-mesh. They aren't statistical, and leave out the method's own error."}, "search": ["the learned potential PET-MAD, with D3's dispersion, relaxed 32 placings of 2 pairs of endings, and has a work of separation of 0.76 J/m² for this one", "InGaAs₂ ends, before relaxing and in one cell of its face, in InAs, GaAs at 2.1 Å", "Sn ends, before relaxing and in one cell of its face, in Sn₂, Sn₂ at 2.9 Å", "InGaAs₂'s indices are on its ordered cell's axes, and its (100) is the (110) face of its parent zincblende"], "other_endings": ["in the same DFT with InGaAs₂ ending in GaAs, InAs at 2.1 Å, which ranks 0.02 J/m² behind: electron barrier 0.14 eV, hole barrier 0.42 eV, dipole −0.74 eV and work of separation 0.69 J/m², with a bare ionisation energy of 5.18 eV for InGaAs₂ and Sn–As nearest across (its joined cell's furthest atom, of Sn, moved 0.50 Å; less sure, for charge in r²SCAN's own bands and a slab that may have changed form)"], "bonding": "shortest distance across 2.72 Å (Sn–As, the film's atom first); contacts within 1.17 times their covalent radii and 0.7 Å of both atoms' shortest: Sn–As 4.1 per nm² at 2.72–2.88 Å, Sn–In 5.4 per nm² at 2.91–3.24 Å", "structure": {"cell_A": [[0.0, 5.929, 0.0], [-12.386, 0.0, 0.0], [0.0, 0.0, 48.0]], "symbols": "Ga As In As Ga As In As Ga As In As Ga As In As Ga As In As Ga As In As Ga As In As Ga As In As Ga As In As Ga As In As Ga As In As Ga As In As Ga As In As Ga As In As Ga As In As Ga As In As Ga As In As Ga As In As Sn Sn Sn Sn Sn Sn Sn Sn Sn Sn Sn Sn Sn Sn Sn Sn Sn Sn Sn Sn Sn Sn Sn Sn Sn Sn Sn Sn Sn Sn Sn Sn", "substrate_atoms": 72, "positions_from_the_learned_potential_A": [[-6.2, 2.57, 7.6], [-8.26, 1.47, 6.84], [-8.26, 0.03, 9.07], [-6.19, 4.35, 9.26], [-6.19, 2.94, 11.31], [-8.26, 1.56, 11.24], [-8.26, 0.0, 13.34], [-6.19, 4.33, 13.34], [-6.19, 2.96, 15.41], [-8.26, 1.6, 15.41], [-8.26, 0.0, 17.47], [-6.19, 4.33, 17.47], [-6.19, 2.96, 19.54], [-8.26, 1.6, 19.54], [-8.26, 0.0, 21.6], [-6.19, 4.33, 21.6], [-6.19, 2.96, 23.66], [-8.26, 1.6, 23.66], [-8.25, 5.92, 25.72], [-6.17, 4.34, 25.72], [-6.18, 2.95, 27.76], [-8.26, 1.64, 27.75], [-8.24, 0.03, 29.76], [-6.24, 4.25, 29.82], [-2.07, 2.57, 7.6], [-4.13, 1.47, 6.84], [-4.13, 0.03, 9.07], [-2.07, 4.35, 9.26], [-2.06, 2.94, 11.31], [-4.13, 1.56, 11.24], [-4.13, 0.0, 13.34], [-2.06, 4.33, 13.34], [-2.06, 2.96, 15.41], [-4.13, 1.6, 15.41], [-4.13, 0.0, 17.47], [-2.06, 4.33, 17.47], [-2.06, 2.96, 19.54], [-4.13, 1.6, 19.54], [-4.13, 0.0, 21.6], [-2.06, 4.33, 21.6], [-2.06, 2.96, 23.66], [-4.13, 1.6, 23.66], [-4.12, 0.03, 25.75], [-2.07, 4.33, 25.72], [-2.06, 2.98, 27.79], [-4.11, 1.59, 27.86], [-4.16, 5.85, 29.9], [-2.01, 4.32, 29.84], [-10.33, 2.57, 7.6], [-0.0, 1.47, 6.84], [-12.39, 0.03, 9.07], [-10.32, 4.35, 9.26], [-10.32, 2.94, 11.31], [-12.38, 1.56, 11.24], [0.0, 0.0, 13.34], [-10.32, 4.33, 13.34], [-10.32, 2.96, 15.41], [0.0, 1.6, 15.41], [0.0, 0.0, 17.47], [-10.32, 4.33, 17.47], [-10.32, 2.96, 19.54], [0.0, 1.6, 19.54], [0.0, 0.0, 21.6], [-10.32, 4.33, 21.6], [-10.32, 2.96, 23.66], [0.0, 1.6, 23.66], [-0.01, 0.01, 25.74], [-10.33, 4.35, 25.69], [-10.32, 2.99, 27.73], [-12.38, 1.65, 27.8], [-12.37, 0.08, 29.87], [-10.32, 4.37, 29.74], [-2.52, 0.8, 41.16], [-11.93, 3.77, 41.16], [-0.83, 3.76, 38.39], [-1.21, 0.79, 38.39], [-2.54, 0.79, 35.54], [-12.05, 3.78, 35.53], [-1.18, 3.69, 32.42], [-1.32, 0.77, 32.67], [-5.62, 0.8, 41.16], [-2.64, 3.77, 41.16], [-3.92, 3.76, 38.39], [-4.3, 0.79, 38.39], [-5.63, 0.77, 35.47], [-2.71, 3.75, 35.57], [-4.19, 3.8, 32.98], [-4.4, 0.88, 32.61], [-8.72, 0.8, 41.16], [-5.74, 3.77, 41.16], [-7.02, 3.76, 38.39], [-7.4, 0.79, 38.39], [-8.72, 0.81, 35.24], [-5.94, 3.74, 35.49], [-7.2, 3.72, 32.4], [-7.49, 0.8, 32.5], [-11.81, 0.8, 41.16], [-8.83, 3.77, 41.16], [-10.12, 3.76, 38.39], [-10.5, 0.79, 38.39], [-11.83, 0.82, 35.23], [-8.99, 3.77, 35.49], [-10.4, 3.7, 32.38], [-10.61, 0.78, 32.46]], "relaxed_positions_A": [[-6.2, 2.57, 7.6], [-8.26, 1.47, 6.84], [-8.26, 0.03, 9.07], [-6.19, 4.35, 9.26], [-6.19, 2.94, 11.31], [-8.26, 1.56, 11.24], [-8.26, 0.0, 13.34], [-6.19, 4.33, 13.34], [-6.19, 2.96, 15.41], [-8.26, 1.6, 15.41], [-8.26, 0.0, 17.47], [-6.19, 4.33, 17.47], [-6.19, 2.96, 19.54], [-8.26, 1.6, 19.54], [-8.26, 0.0, 21.6], [-6.19, 4.33, 21.6], [-6.19, 2.96, 23.66], [-8.26, 1.6, 23.66], [-8.23, 5.92, 25.72], [-6.16, 4.34, 25.71], [-6.17, 2.97, 27.76], [-8.25, 1.65, 27.75], [-8.22, 0.01, 29.75], [-6.24, 4.22, 29.86], [-2.07, 2.57, 7.6], [-4.13, 1.47, 6.84], [-4.13, 0.03, 9.07], [-2.07, 4.35, 9.26], [-2.06, 2.94, 11.31], [-4.13, 1.56, 11.24], [-4.13, 0.0, 13.34], [-2.06, 4.33, 13.34], [-2.06, 2.96, 15.41], [-4.13, 1.6, 15.41], [-4.13, 0.0, 17.47], [-2.06, 4.33, 17.47], [-2.06, 2.96, 19.54], [-4.13, 1.6, 19.54], [-4.13, 0.0, 21.6], [-2.06, 4.33, 21.6], [-2.06, 2.96, 23.66], [-4.13, 1.6, 23.66], [-4.11, 0.03, 25.77], [-2.07, 4.33, 25.72], [-2.06, 3.01, 27.8], [-4.11, 1.6, 27.88], [-4.17, 5.85, 29.93], [-1.99, 4.34, 29.87], [-10.33, 2.57, 7.6], [-0.0, 1.47, 6.84], [-12.39, 0.03, 9.07], [-10.32, 4.35, 9.26], [-10.32, 2.94, 11.31], [-12.38, 1.56, 11.24], [0.0, 0.0, 13.34], [-10.32, 4.33, 13.34], [-10.32, 2.96, 15.41], [0.0, 1.6, 15.41], [0.0, 0.0, 17.47], [-10.32, 4.33, 17.47], [-10.32, 2.96, 19.54], [0.0, 1.6, 19.54], [0.0, 0.0, 21.6], [-10.32, 4.33, 21.6], [-10.32, 2.96, 23.66], [0.0, 1.6, 23.66], [-0.02, 0.01, 25.75], [-10.32, 4.36, 25.67], [-10.31, 2.99, 27.7], [-12.38, 1.66, 27.8], [-12.35, 0.11, 29.88], [-10.32, 4.37, 29.69], [-2.58, 0.79, 41.17], [-11.98, 3.76, 41.18], [-0.88, 3.75, 38.4], [-1.26, 0.79, 38.4], [-2.58, 0.78, 35.59], [-12.04, 3.79, 35.58], [-1.12, 3.67, 32.45], [-1.4, 0.74, 32.72], [-5.68, 0.79, 41.17], [-2.69, 3.76, 41.18], [-3.98, 3.75, 38.4], [-4.36, 0.79, 38.4], [-5.66, 0.77, 35.55], [-2.69, 3.75, 35.58], [-4.16, 3.76, 32.98], [-4.49, 0.84, 32.67], [-8.77, 0.79, 41.17], [-5.79, 3.76, 41.18], [-7.08, 3.75, 38.4], [-7.45, 0.79, 38.4], [-8.74, 0.81, 35.21], [-5.88, 3.74, 35.49], [-7.27, 3.73, 32.49], [-7.54, 0.81, 32.49], [-11.87, 0.79, 41.17], [-8.89, 3.76, 41.18], [-10.17, 3.75, 38.4], [-10.55, 0.79, 38.4], [-11.87, 0.82, 35.19], [-8.96, 3.77, 35.55], [-10.41, 3.71, 32.33], [-10.66, 0.78, 32.44]], "largest_force_eV_per_A": 0.017}, "notes_on_the_results": {"warnings": ["The Fermi level has reached r²SCAN's own conduction band, whose carriers hold it back, so the barriers are less sure. The edges are read just behind the relaxed atoms.", "In the joined cell, through much of the slab of Sn, some distances between neighbours have changed by about 0.4 Å beyond any strain, so it may no longer have the structure that is named."]}, "run_times": ["structure search with the learned potential PET-MAD and D3 (104 atoms): 164 s on 16 vCPUs (AMD EPYC).", "r²SCAN+rVV10 potentials and edges of a bulk crystal in our DFT code (4 atoms): 6 s on 16 vCPUs (AMD EPYC).", "HSE06 band edges of a bulk crystal in our DFT code (4 atoms): 7 s on 16 vCPUs (AMD EPYC).", "r²SCAN+rVV10 relaxation of a slab in our DFT code, 5 runs (32 to 104 atoms): 31 to 438 s each on 16 vCPUs (AMD EPYC).", "r²SCAN+rVV10 single point of a slab in our DFT code, 2 runs (104 atoms): 141 to 155 s each on 60 vCPUs (AMD EPYC).", "r²SCAN+rVV10 single point of a slab in our DFT code, 3 runs (32 to 72 atoms): 53 to 247 s each on 16 vCPUs (AMD EPYC, Intel Xeon)."]}